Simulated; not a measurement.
{"property": "how strain changes a point defect's energies", "host": "β-Si3N4", "formula": "Si3N4", "defect": "C on a site of Si paired with Ti on a site of Si", "symbol": "C_Si–Ti_Si", "method": "Plane-wave PAW DFT, in a supercell of 168 sites with one k-point away from Γ, Gaussian smearing of 0.01 eV and no symmetry, at 0 K and without vibrations, dispersion or spin–orbit coupling. Each charge starts from its own lowest site, structure and spin, which a search of many sites, rebonded shapes and random moves had found in r²SCAN and HSE06, without strain and with an older build. HSE06 relaxed the atoms to 0.005 eV/Å without strain, and to 0.01 at each strain of the series. DD-r²SCAN and r²SCAN each moved the atoms again, without strain. Each method has its own lattice and elastic constants, and its cutoff's middle is 510 eV in HSE06, 570 eV in DD-r²SCAN and 570 eV in r²SCAN. DD-r²SCAN is a dielectric-dependent global hybrid on r²SCAN, whose 24.8% of exact exchange is the inverse of r²SCAN's optical permittivity. Each relaxed cell was searched for lower electronic states, with an open shell's net spin held. A strained one starts from the unstrained structure and magnetic order, so another form may come lower under strain. Dipoles come from the stress less the perfect supercell's, averaged over the defect's own symmetry. Charged formation energies have Kumagai and Oba's correction, with r²SCAN's static permittivity and its slope in the strain. Their dipoles take the band edge's own slope, in place of the program's estimated offset.", "known_error": "Against measurements, and as a share of their mean size, HSE06 missed the volumes of 12 dopants in Si, Ge, GaAs and diamond by 20% on average, the pressure shifts of 16 levels in Si, Ge, GaAs and InP by 19%, and the traceless dipoles of 6 defects in Si and diamond by 26%, with every clear sign right. Most of those levels' shifts are largely the band's own. No other host was checked, and so no oxide or nitride.", "definitions": "Strain and stress are positive in tension. The conventional cell's a lies along x and its b in the plane of x and y, and tensors are listed as xx, yy, zz, yz, xz and xy. The elastic dipole is minus the formation energy's slope in the strain, with the atoms' chemical potentials fixed. The relaxation volume is that energy's slope in the pressure, where 1 Å³ is 6.24 meV/GPa. It's the crystal's change of volume at a fixed number of sites. An atom's listed neighbours are only its nearest, and may leave out bonds that are over about a tenth longer. A charged defect's values depend on where its electrons go, and have the Fermi level tied to the valence band's top unless they name the conduction band. Where a strain splits either edge, dipoles and slopes take its mean, while the series takes the highest valence state and the lowest conduction one. Under biaxial strain the crystal is a film on the named plane with a free face, and under uniaxial stress a bar along the named direction with free sides, both by linear elasticity. Slopes are for the printed orientation under each equivalent plane or direction. The series takes at each sign the one that lowers the energy most, as if the defect could turn. Each charge is oriented and turned by itself, so the difference of two charges' printed slopes needn't be a level's. The values hold only for the printed form and its copies under the host's symmetry. Any form on an unlike site or along an unlike bond wasn't strained, though it can lie close in energy and have slopes of the other sign.", "notes": ["By the search it can also take the charge -4, -3 and -2, at which it wasn't strained.", "All the methods share a supercell and k-point that needn't have the host's symmetry. Where an unpaired electron has nearly equal orbitals to choose from, that can pick one or turn the dipole.", "At a biaxial strain of -2% in HSE06, the charge -1 may have changed its form, as an atom moved 0.57 Å and its energy is 331 meV lower than the stresses account for."], "host_crystal": {"space_group": "P6_3/m", "a_b_c_Å": {"HSE06": [7.598, 7.598, 2.903], "DD-r²SCAN": [7.566, 7.566, 2.892], "r²SCAN": [7.605, 7.605, 2.906]}, "volume_per_atom_Å3": {"HSE06": 10.36, "DD-r²SCAN": 10.24, "r²SCAN": 10.4}, "bulk_modulus_GPa": {"HSE06": 257, "DD-r²SCAN": 269, "r²SCAN": 254}, "elastic_constants_in_HSE06_GPa": {"C11": 439, "C12": 199, "C13": 116, "C33": 571, "C44": 109, "C66": 120}, "band_gap_eV": {"HSE06": 5.78, "DD-r²SCAN": 7.01, "r²SCAN": 4.99}, "gap_under_pressure_meV_per_GPa": {"HSE06": 13.8, "DD-r²SCAN": 14.1, "r²SCAN": 14.4}, "dipole_to_add_per_unit_charge_for_the_conduction_band_in_HSE06_eV": [-4.3, -4.3, 21.1, 0.0, 0.0, 0.0]}, "states": [{"charge": 1, "net_spin_μB": 1, "structure_in_HSE06": {"point_group_within_0.04_Å": "1", "in_words": "One Ti has 4 N at 1.85 to 1.97 Å, and lies 0.16 Å from a site of Si, which in the perfect crystal has 4 neighbours at a mean 1.73 Å. One C has 3 N at 1.36 to 1.39 Å, and lies 0.76 Å from a site of Si, which in the perfect crystal has 4 neighbours at a mean 1.73 Å. The host's other largest moves are N by 0.51 Å and N by 0.31 Å. The largest moments, in μB, are 0.67 on N.", "nearest_atoms_Å": ["Ti 0.34 -0.14 -1.44", "C -0.34 0.14 1.44", "N -0.03 0.77 0.28", "N -1.09 -1.02 1.39", "N 0.01 0.70 2.65", "N -1.13 -1.25 -1.57", "N 1.79 -1.34 -1.46", "N 0.31 0.77 -3.09", "N 1.79 -1.34 1.31"]}, "Bader_charges_and_volumes_in_HSE06": "Ti +2.17 e and 8.1 Å³; C +1.52 e and 4.7 Å³; the perfect host's N -2.39 e and 15.7 Å³; the perfect host's Si +3.19 e and 3.2 Å³", "elastic_dipole_eV": {"HSE06": [8.6, 4.7, -4.7, 1.6, -1.3, -9.4], "DD-r²SCAN": [8.8, 5.1, -4.3, 1.6, -1.3, -9.8], "r²SCAN": [8.6, 5.0, -4.2, 1.6, -1.3, -9.5]}, "relaxation_volume_Å3": {"HSE06": 2.0, "DD-r²SCAN": 2.1, "r²SCAN": 2.2}, "relaxation_volume_with_the_Fermi_level_at_the_conduction_band_Å3": {"HSE06": 4.2, "DD-r²SCAN": 4.3, "r²SCAN": 4.5}, "slopes_of_the_formation_energy": {"meV_per_%_of_biaxial_strain": {"(0 0 1)": {"HSE06": -153, "DD-r²SCAN": -156, "r²SCAN": -153}}, "meV_per_%_of_strain_under_uniaxial_stress": {"[1 0 0]": {"HSE06": -72, "DD-r²SCAN": -71, "r²SCAN": -69}, "[1 1 0]": {"HSE06": 86, "DD-r²SCAN": 89, "r²SCAN": 85}, "[0 1 0]": {"HSE06": -146, "DD-r²SCAN": -152, "r²SCAN": -149}}}}, {"charge": 0, "net_spin_μB": 0, "structure_in_HSE06": {"point_group_within_0.1_Å": "m", "in_words": "One C has 4 N at 1.47 to 1.53 Å, and lies on a site of Si, which in the perfect crystal has 4 neighbours at a mean 1.73 Å. One Ti has 4 N at 1.87 to 1.91 Å, and lies on a site of Si, which in the perfect crystal has 4 neighbours at a mean 1.73 Å. The host's other largest moves are N by 0.34 Å.", "nearest_atoms_Å": ["C -1.51 0.20 0.00", "Ti 1.50 -0.21 0.00", "N -0.34 -0.69 0.00", "N -2.74 -0.67 0.00", "N -1.48 1.07 -1.27", "N -1.48 1.07 1.27", "N 1.41 1.66 0.00", "N 2.45 -0.62 -1.58", "N 2.45 -0.62 1.58"]}, "Bader_charges_and_volumes_in_HSE06": "C +1.25 e and 4.2 Å³; Ti +2.16 e and 7.9 Å³", "elastic_dipole_eV": {"HSE06": [-2.9, -14.1, -5.7, 0.0, 0.0, 0.3], "DD-r²SCAN": [-2.5, -14.2, -5.4, 0.0, 0.0, 0.3], "r²SCAN": [-1.9, -13.2, -4.5, 0.0, 0.0, 0.3]}, "relaxation_volume_Å3": {"HSE06": -4.8, "DD-r²SCAN": -4.4, "r²SCAN": -4.2}, "slopes_of_the_formation_energy": {"meV_per_%_of_biaxial_strain": {"(0 0 1)": {"HSE06": 147, "DD-r²SCAN": 145, "r²SCAN": 133}}, "meV_per_%_of_strain_under_uniaxial_stress": {"[1 0 0]": {"HSE06": -38, "DD-r²SCAN": -41, "r²SCAN": -42}, "[1 1 0]": {"HSE06": 78, "DD-r²SCAN": 80, "r²SCAN": 75}, "[0 1 0]": {"HSE06": 87, "DD-r²SCAN": 87, "r²SCAN": 82}}}}, {"charge": -1, "net_spin_μB": 1, "structure_in_HSE06": {"point_group_within_0.04_Å": "m", "in_words": "One Ti has 3 N at 1.93 to 1.99 Å, 1 N at 2.15 Å and 1 N at 2.42 Å, and lies 0.48 Å from a site of Si, which in the perfect crystal has 4 neighbours at a mean 1.73 Å. One C has 3 N at 1.34 to 1.40 Å, and lies 0.59 Å from a site of Si, which in the perfect crystal has 4 neighbours at a mean 1.73 Å. The host's other largest moves are N by 0.47 Å. The largest moments, in μB, are 0.83 on Ti.", "nearest_atoms_Å": ["Ti -1.34 0.57 0.00", "C 1.34 -0.57 0.00", "N 0.04 -0.86 0.00", "N 2.01 -0.54 1.24", "N 2.01 -0.54 -1.23", "N -1.79 1.43 1.67", "N -1.79 1.44 -1.67", "N -3.12 -0.65 0.00", "N 0.76 1.76 0.00"]}, "Bader_charges_and_volumes_in_HSE06": "Ti +1.92 e and 8.8 Å³; C +1.46 e and 4.1 Å³", "elastic_dipole_eV": {"HSE06": [0.9, 14.0, -3.6, 0.0, 0.0, -6.8], "DD-r²SCAN": [1.3, 15.3, -3.2, 0.0, 0.0, -7.2], "r²SCAN": [1.3, 13.8, -3.0, 0.0, 0.0, -6.7]}, "relaxation_volume_Å3": {"HSE06": 2.5, "DD-r²SCAN": 2.8, "r²SCAN": 2.7}, "relaxation_volume_with_the_Fermi_level_at_the_conduction_band_Å3": {"HSE06": 0.3, "DD-r²SCAN": 0.6, "r²SCAN": 0.4}, "slopes_of_the_formation_energy": {"meV_per_%_of_biaxial_strain": {"(0 0 1)": {"HSE06": -163, "DD-r²SCAN": -179, "r²SCAN": -163}}, "meV_per_%_of_strain_under_uniaxial_stress": {"[1 0 0]": {"HSE06": 47, "DD-r²SCAN": 49, "r²SCAN": 41}, "[1 1 0]": {"HSE06": -10, "DD-r²SCAN": -13, "r²SCAN": -9}, "[0 1 0]": {"HSE06": -178, "DD-r²SCAN": -190, "r²SCAN": -174}}}}], "levels": [{"transition": "(+1/0)", "notes": ["These charges' lowest forms are different centres, on unlike sites, along unlike axes or with their parts exchanged. So this level and its shifts hold only if the defect can move from one to the other."], "above_the_valence_band_eV": {"HSE06": 0.74, "DD-r²SCAN": 1.36, "r²SCAN": 0.32}, "growth_of_its_distance_from_the_valence_band_meV_per_GPa": {"HSE06": -42, "DD-r²SCAN": -41, "r²SCAN": -40}, "growth_of_its_distance_from_the_conduction_band_meV_per_GPa": {"HSE06": 56, "DD-r²SCAN": 55, "r²SCAN": 54}}, {"transition": "(0/-1)", "notes": ["These charges' lowest forms are different centres, on unlike sites, along unlike axes or with their parts exchanged. So this level and its shifts hold only if the defect can move from one to the other."], "above_the_valence_band_eV": {"HSE06": 3.37, "DD-r²SCAN": 3.79, "r²SCAN": 2.89}, "growth_of_its_distance_from_the_valence_band_meV_per_GPa": {"HSE06": 46, "DD-r²SCAN": 45, "r²SCAN": 43}, "growth_of_its_distance_from_the_conduction_band_meV_per_GPa": {"HSE06": -32, "DD-r²SCAN": -31, "r²SCAN": -29}}], "agreement_of_the_methods": "Each of the defect's volumes and slopes has 3 methods. Of the 20 that aren't close to zero, they agree on every sign, and their range is a median 7% of the largest size. They agree on the order of the charges' volumes.", "series_in_HSE06": {"hydrostatic_pressure": {"volume_change_%": [-1.5, 0.0, 1.5], "pressure_GPa": [3.96, 0.0, -3.74], "band_gap_eV": [5.837, 5.784, 5.731], "charge_+1": {"change_in_formation_energy_meV": [43, 0, -53], "the_same_at_the_conduction_band_meV": [96, 0, -106], "mean_distance_from_Ti_to_its_4_nearest_N_Å": [1.888, 1.896, 1.905], "mean_distance_from_C_to_its_3_nearest_N_Å": [1.369, 1.374, 1.378]}, "charge_0": {"change_in_formation_energy_meV": [-119, 0, 111], "mean_distance_from_C_to_its_4_nearest_N_Å": [1.505, 1.514, 1.522], "mean_distance_from_Ti_to_its_4_nearest_N_Å": [1.878, 1.885, 1.893]}, "charge_-1": {"change_in_formation_energy_meV": [53, 0, -68], "mean_distance_from_Ti_to_its_4_nearest_N_Å": [1.989, 2.001, 2.013], "mean_distance_from_C_to_its_3_nearest_N_Å": [1.379, 1.381, 1.385]}, "(+1/0)_between_different_centres_above_the_valence_band_eV": [0.58, 0.741, 0.905], "(0/-1)_between_different_centres_above_the_valence_band_eV": [3.54, 3.368, 3.189]}, "biaxial_strain_on_(0 0 1)": {"strain_%": [-2.0, -1.0, 0.0, 1.0, 2.0], "stress_GPa": [-12.24, -6.02, 0.0, 5.8, 11.34], "volume_change_per_unit_strain": 1.59, "band_gap_eV": [5.433, 5.61, 5.784, 5.918, 5.763], "rise_of_the_valence_top_beyond_its_mean_slope_meV": [2, 1, 0, 1, 4], "charge_+1": {"change_in_formation_energy_meV": [208, 129, 0, -175, -392], "the_same_at_the_conduction_band_meV": [-143, -45, 0, -41, -413], "mean_distance_from_Ti_to_its_4_nearest_N_Å": [1.884, 1.89, 1.896, 1.903, 1.911], "mean_distance_from_C_to_its_3_nearest_N_Å": [1.366, 1.37, 1.374, 1.378, 1.382]}, "charge_0": {"change_in_formation_energy_meV": [-347, -160, 0, 135, 245], "mean_distance_from_C_to_its_4_nearest_N_Å": [1.497, 1.506, 1.514, 1.522, 1.531], "mean_distance_from_Ti_to_its_4_nearest_N_Å": [1.871, 1.878, 1.885, 1.893, 1.901]}, "charge_-1": {"change_in_formation_energy_meV": [-218, 135, 0, -191, -434], "mean_distance_from_Ti_to_its_4_nearest_N_Å": [1.939, 1.984, 2.001, 2.018, 2.036], "mean_distance_from_C_to_its_3_nearest_N_Å": [1.484, 1.384, 1.381, 1.381, 1.382]}, "(+1/0)_between_different_centres_above_the_valence_band_eV": [0.186, 0.452, 0.741, 1.051, 1.378], "(0/-1)_between_different_centres_above_the_valence_band_eV": [3.498, 3.663, 3.368, 3.042, 2.688]}, "uniaxial_stress_along_[1 0 0]_unless_another_is_named": {"strain_%": [-1.0, 0.0, 1.0], "stress_GPa": [-3.38, 0.0, 3.43], "volume_change_per_unit_strain": 0.46, "band_gap_eV": [5.732, 5.784, 5.831], "charge_+1": {"direction": ["[1 1 0]", null, "[0 1 0]"], "change_in_formation_energy_meV": [-88, 0, -155], "the_same_at_the_conduction_band_meV": [-140, 0, -108], "mean_distance_from_Ti_to_its_4_nearest_N_Å": [1.896, 1.896, 1.901], "mean_distance_from_C_to_its_3_nearest_N_Å": [1.37, 1.374, 1.374]}, "charge_0": {"direction": ["[0 1 0]", null, "[1 0 0]"], "change_in_formation_energy_meV": [-92, 0, -39], "mean_distance_from_C_to_its_4_nearest_N_Å": [1.511, 1.514, 1.515], "mean_distance_from_Ti_to_its_4_nearest_N_Å": [1.884, 1.885, 1.89]}, "charge_-1": {"direction": ["[1 0 0]", null, "[0 1 0]"], "change_in_formation_energy_meV": [-53, 0, -188], "mean_distance_from_Ti_to_its_4_nearest_N_Å": [1.999, 2.001, 2.01], "mean_distance_from_C_to_its_3_nearest_N_Å": [1.38, 1.381, 1.381]}, "(+1/0)_between_different_centres_above_the_valence_band_eV": [0.738, 0.741, 0.857], "(0/-1)_between_different_centres_above_the_valence_band_eV": [3.406, 3.368, 3.22]}}, "run_times": ["HSE06 relaxation and search for lower states of the perfect supercell, in the DFT code (168 atoms): 25 s on one H200.", "HSE06 relaxation and search for lower states, in the DFT code, 4 runs (168 atoms): 27 to 35 s each on one H100.", "HSE06 relaxations and searches for lower states under strain of the perfect supercell, in the DFT code, 4 runs (168 atoms): 36 to 72 s each on one H200.", "HSE06 relaxations and searches for lower states under strain of the perfect supercell, in the DFT code (168 atoms): 38 s on one H100.", "HSE06 relaxations and searches for lower states under strain, in the DFT code, 3 runs (168 atoms): 155 to 222 s each on one H100.", "DD-r²SCAN relaxation and search for lower states of the perfect supercell, in the DFT code (168 atoms): 33 s on one H100.", "DD-r²SCAN relaxation and search for lower states, in the DFT code, 3 runs (168 atoms): 39 to 57 s each on one H100.", "r²SCAN relaxation and search for lower states of the perfect supercell, in the DFT code (168 atoms): 95 s on 8 vCPUs (AMD EPYC).", "r²SCAN relaxation and search for lower states, in the DFT code, 3 runs (168 atoms): 150 to 350 s each on 8 vCPUs (AMD EPYC 9755)."]}